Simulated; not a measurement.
{"what": "One Kr atom of 25 eV hits GaN(0001), with three Cl for every four top Ga atoms, along the normal, as an ion from a plasma would", "aimed_at": "point 1 of an evenly scattered sequence", "series": "Other records change one of the energy, the projectile, the angle, the aim and the surface.", "method": "Born–Oppenheimer dynamics on r²SCAN forces from plane-wave PAW DFT in VASP, at a cutoff of 400 eV, with the PAW files N_GW_new, Ga_d_GW, H_GW, Cl_h and Kr_GW, the Γ point, Gaussian smearing of 0.08 eV and no dipole correction. Our script moved the atoms by velocity Verlet, with a varying time step. The slab was relaxed in r²SCAN, to forces of 0.03 eV/Å, and starts at rest, with no thermal or zero-point motion. The Kr arrives as a neutral atom with 25 eV far from the surface, and stands for an ion that has been neutralised on its way in. The atoms at the slab's back are on weak springs, with friction and a mass of at least 16 daltons, so that they take up the shock as a deep solid would. Atoms over 4.1 Å to the side of the first contact have a weaker friction, which takes up what would have spread sideways, unless the projectile has touched them or they're off their sites. Spin-polarised states are tried as atoms come loose. They're also tried every 70 steps while a bond is broken. From 333 fs on, up to 32 more trials come every four steps while a recoil of B, C, N, O, S, Se, Mo or W that has been torn from its bonds has no moment, or has come back with a high spin (when a lower one is tried), and up to 20 of them every ten steps while a bond is broken and there's no spin. A torn recoil counts as loose. If a trial's state is lower, and the atom or group that gains the moment is loose, that gets the difference back as motion, having been pulled back by too high a state. Otherwise the difference is lost. Whatever comes clear of the slab is taken out of the cell, and its energy is corrected for the rest of its way by calculating it and the slab apart. The run ends 60 fs after the last atom had 1 eV or was on its way out, or at a limit of time or steps. It goes on for up to 510 fs after the hardest collision while a halogen, or a projectile heavier than He, is driven in and most of the energy is potential, since it may then rebound. If a bond has changed, an atom other than H is over 2 Å from its place, or the slab has gained or lost an atom, it's then relaxed with its back held, which is a sudden quench.", "surface": "The slab was cut from the bulk crystal, with 4 bilayers, and H on three in four of the back's N atoms, which fills its bands. The lowest 2 bilayers and those H are held. The best arrangements from annealing with the learned potential PET-MAD-S were at most 0.01 eV lower in DFT. The slab is undoped, so the field of the crystal's spontaneous polarisation isn't screened by carriers. In the pattern that was calculated for this cell, two Cl in three lean into uneven bridges. For this impact it was thickened by 5.1 Å of its crystal. The cell is Ga₇₂Cl₉N₇₂H₉, over 105 Å², and 16.7 Å thick. Here only 33 atoms count as its back, and the rest are free.", "known_errors": "This is one trajectory, and no yield or mean. The first collision changes smoothly with the aim and the energy, but what leaves and what damage stays can change wholly with a shift of a few tenths of an Å, as a real surface's vibrations would bring. The surface is undamaged, where one under a plasma is soon disordered. The electrons stay in their ground state, so an ion's neutralisation energy and any heating of the electrons are left out. Along the part of its path that lies no more than 1 Å outside the slab, Lindhard and Scharff's formula puts the projectile's loss to them at 1.5 eV (6% of its energy), which is only a rough guide for so slow an atom, and ignores the slab's gap, which should lessen it. The usual cells' sizes and frictions were tested with the learned potential NEP89 and a ZBL repulsion, on 780 impacts of Ar at 25 to 75 eV on 13 surfaces, against cells of about 800 to 1,500 atoms, which for the amorphous ones were wider but no deeper. The projectile's fate was the same in 97%, and the energy that it kept differed by a mean 0.4% of the impact's. Where either cell lost an atom off its top, both lost as many in about 70%. The counts of broken bonds differed by 28% of their mean. This sort of impact hasn't been checked against measurements.", "depths": "Depths count down from the host's top, which is the highest atom of its own elements in the slab at rest, outside any loose molecule, and are negative above that. Bonds are judged by distance.", "first_atoms_near_the_line_of_flight_in_r²SCAN": [{"atom": "Cl", "depth_Å": -1.84, "off_the_line_by_Å": 1.42, "bonded_to": "2 Ga", "its_shortest_bond_Å": 2.31, "Bader_charge_e": -0.6}, {"atom": "Ga", "depth_Å": 0.09, "off_the_line_by_Å": 0.16, "bonded_to": "1 Cl and 3 N", "its_shortest_bond_Å": 1.94, "Bader_charge_e": 1.62}, {"atom": "N", "depth_Å": 0.66, "off_the_line_by_Å": 1.7, "bonded_to": "4 Ga", "its_shortest_bond_Å": 1.94, "Bader_charge_e": -1.56}, {"atom": "N", "depth_Å": 0.73, "off_the_line_by_Å": 1.89, "bonded_to": "4 Ga", "its_shortest_bond_Å": 1.94, "Bader_charge_e": -1.57}], "outcome_in_r²SCAN": "The Kr is reflected, and keeps 3.71 eV (14.9% of its energy). Nothing else leaves within 392 fs. Once relaxed, atoms of the slab that have moved by over 1 Å: 7 Cl (the deepest began 1.8 Å above the host's top). The furthest move is 3.21 Å. Bonds between its remaining atoms that are broken: 6 Ga–Cl. New ones: 7 Ga–Cl (2.18 to 2.67 Å). That is only a rearrangement, within 0.2 eV of the untouched slab's energy.", "the_trajectory_in_r²SCAN": {"fs": 392, "steps": 150, "the_projectile's_greatest_depth_Å": -1.1, "its_closest_approaches_Å": {"Cl": 2.11, "Ga": 1.88, "N": 2.37}, "what_came_clear": [{"what": "Kr", "through": "the top", "clear_after_fs": 333, "kinetic_energy_far_away_eV": 3.71, "degrees_from_the_normal": 9, "turned_by_degrees": 171, "cost_of_the_rest_of_its_way_when_taken_out_eV": 0.03}], "greatest_kinetic_energy_of_one_of_the_slab's_atoms_eV": {"N": {"in_the_trajectory": 0.5, "from_a_head-on_collision_of_two_free_atoms": 12.27}, "Ga": {"in_the_trajectory": 5.2, "from_a_head-on_collision_of_two_free_atoms": 24.79}, "Cl": {"in_the_trajectory": 5.43, "from_a_head-on_collision_of_two_free_atoms": 20.89}}, "where_the_energy_is_at_the_end_eV": {"the_motion_of_all_that_left": 3.71, "the_motion_of_all_that_stayed": 7.59, "potential_energy": 8.11, "taken_up_by_friction": 5.84, "lost_by_the_total's_error": -0.25}, "some_steps": {"columns": ["fs", "the projectile's depth, Å", "its kinetic energy, eV", "its nearest atom, Å", "the slab's kinetic energy, eV", "the potential energy, eV"], "rows": [[1.3, -5.35, 25.03, "Cl 3.79", 0.0, -0.03], [9.8, -4.71, 24.97, "Cl 3.20", 0.0, 0.06], [18.4, -4.06, 24.18, "Cl 2.65", 0.02, 0.84], [27.1, -3.43, 21.06, "Cl 2.22", 0.44, 3.55], [38.2, -2.72, 14.85, "Cl 2.16", 4.08, 6.14], [51.4, -2.03, 11.27, "Ga 2.23", 5.83, 7.97], [66.5, -1.4, 4.89, "Ga 1.88", 10.36, 9.8], [145.1, -1.64, 1.25, "Cl 2.86", 8.84, 14.07], [209.7, -2.83, 2.06, "Cl 2.74", 9.51, 11.14], [285.5, -4.7, 3.66, "Cl 3.18", 8.53, 8.7], [330.4, -6.0, 3.75, "Cl 4.16", 7.57, 8.92], [372.5, null, null, null, 7.09, 8.89]]}}, "the_hardest_collision": {"about": "The step with the greatest force on the projectile, before anything had left. Its potential energy counts from the slab at rest and the projectile far away, and is a single point in each method on r²SCAN's structures.", "fs": 66.5, "depth_Å": -1.4, "nearest_atom": "Ga", "distance_Å": 1.88, "r²SCAN_force_eV_per_Å": 17.2, "the_projectile's_kinetic_energy_eV": 4.89, "potential_energy_eV": {"r²SCAN": 9.8, "r²SCAN+rVV10": 9.48, "PBEsol": 8.87, "RPBE": 10.96}, "the_methods'_spread": "2.09 eV, which is 8% of the impact's energy"}, "afterwards": {"about": "The slab was relaxed in r²SCAN to forces of 0.06 eV/Å, which can leave a few tenths of an eV of strain. The lasting energy is that of this slab, and of each atom or group that was taken out, relaxed and at rest, over the untouched slab's and the free projectile's. The other methods' are single points on r²SCAN's structures.", "lasting_energy_eV (negative is downhill)": {"r²SCAN": 0.01, "r²SCAN+rVV10": 0.02, "PBEsol": 0.04, "RPBE": 0.03}, "methods_on_its_sign": "too near zero to tell", "starting_places_with_no_like_atom_within_1_Å": "7 Cl", "the_furthest_moves_of_over_1_Å": ["Cl from 0.47 -1.34 1.84 to 3.28 -2.90 1.84", "Cl from 2.62 -4.45 2.10 to 4.30 -6.00 1.85", "Cl from 0.51 4.93 1.80 to 2.57 4.35 2.09", "Cl from -1.69 -3.80 1.80 to -0.18 -2.83 2.10", "Cl from 1.55 1.83 1.84 to 0.89 0.85 1.89", "Cl from 3.76 -0.70 1.84 to 4.17 0.37 1.77", "Cl from -2.21 1.53 2.10 to -2.44 0.49 1.94"]}, "starting_structure": {"about": "36 atoms at and beneath the first contact, relaxed in r²SCAN. All places are in Cartesian Å, with x and y from the aim, and z from the host's top. The line of flight crosses x = y = 0 at z = 4.09.", "cell": [[-5.503, 9.531, 0.0], [-11.006, 0.0, 0.0], [0.0, 0.0, 30.7]], "r²SCAN_gap_on_these_k-points_eV": 2.55, "atoms": ["Cl -2.21 1.53 2.10", "Cl 0.47 -1.34 1.84", "Cl 1.55 1.83 1.84", "Cl 3.76 -0.70 1.84", "Cl -1.69 -3.80 1.80", "Cl -4.04 -1.34 1.80", "Ga 0.18 3.14 0.00", "Ga 0.02 -3.19 0.00", "Ga -2.62 1.54 -0.04", "Ga 2.87 -1.62 -0.08", "Ga 0.11 -0.12 -0.09", "Ga 2.78 1.53 -0.09", "Ga -2.77 -1.63 -0.12", "N -0.75 1.53 -0.66", "N 1.88 -3.18 -0.66", "N 4.64 1.45 -0.66", "N -3.58 3.11 -0.68", "N -0.93 -1.65 -0.73", "N 1.99 3.20 -0.74", "N -3.61 0.01 -0.75", "N -0.88 4.63 -0.75", "N 1.92 -0.07 -0.77", "N -3.58 -3.25 -0.79", "Ga -0.81 1.53 -2.64", "Ga 1.92 -3.23 -2.64", "Ga -3.59 -0.04 -2.68", "Ga -0.86 -1.65 -2.69", "Ga 1.94 3.14 -2.69", "Ga 1.93 -0.06 -2.71", "N -2.64 1.54 -3.31", "N 0.08 -0.07 -3.32", "N 0.10 3.11 -3.33", "N 0.09 -3.23 -3.32", "N 2.84 1.54 -3.33", "N 2.85 -1.66 -3.33", "N -2.68 -1.63 -3.35"]}, "run_times": ["r²SCAN relaxation in VASP (162 atoms): 3,050 s on 32 vCPUs (AMD EPYC).", "single points of a free atom or molecule in VASP, in several spin states (r²SCAN) (1 atoms): 33 s on 16 vCPUs (AMD EPYC).", "a leg of a r²SCAN trajectory in VASP, 3 runs (163 atoms): 4,358 to 7,328 s each on 32 vCPUs (AMD EPYC).", "r²SCAN relaxation in VASP, after an impact (162 atoms): 3,247 s on 32 vCPUs (AMD EPYC).", "single points in VASP (r²SCAN, r²SCAN+rVV10, PBEsol, RPBE), 3 runs (162 to 163 atoms): 408 to 745 s each on 32 vCPUs (AMD EPYC).", "single points of a free atom or molecule in VASP, in several spin states (r²SCAN, r²SCAN+rVV10, PBEsol, RPBE) (1 atoms): 46 s on 16 vCPUs (AMD EPYC).", "r²SCAN single point in VASP, with Bader's charges by critic2 (162 atoms): 350 s on 32 vCPUs (AMD EPYC)."]}